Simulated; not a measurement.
{"property": "segregation of a dopant, solute or vacancy to a planar fault", "host": "Mo", "host_structure": "bcc", "fault": "top of the slip by 1/2[1 -1 1] on (1 1 0)", "guest": "Sb on a site of Mo", "series": ["Guests on sites of Mo at the top of the slip by 1/2[1 -1 1] on (1 1 0) in bcc Mo"], "definition": "A segregation energy is that of the cell with the guest at a site, less that with it at the reference, 10.1 Å from the fault's middle. A negative one means that the fault binds the guest. The crystal has slipped by 0.50 of the vector, where its energy is highest, so a negative one lowers the barrier to slip.", "method": "r²SCAN, with plane waves and PAW, in a fixed periodic cell of 120 sites, in which the faults lie 22 Å apart and the guest 8.9 Å from its images. The learned potential PET-MAD, which knows no charge, relaxed 15 starts, with the guest or its neighbours pushed off each site. r²SCAN relaxed every atom, from each ideal site, keeping each start's symmetry, with each atomic plane's centre held sideways. The plane waves faded out smoothly about a cutoff of 450 eV, with Gaussian smearing of 0.2 eV, and energies are taken to zero width. It was relaxed on 4×3×1 k-points, and its energy is on 7×6×2 (generalised). The DFT code's search for lower electronic states ran on each final structure, on the coarser mesh, and included magnetic ones. PBEsol and RPBE repeated the main sites as single points on r²SCAN's structures, at 300 and 300 eV. The structures were scaled by 0.993 for PBEsol and 1.008 for RPBE, which brings the pure host to that functional's own volume. There is no spin–orbit coupling, and no vibration or temperature. Neighbours are listed out to 3.33 Å, or to 1.22 times the nearest one's distance if that is more.", "known_errors": "These segregation energies haven't been checked against measurements. Wider or longer cells, or denser k-meshes, moved the energies of ten substitutional solutes in nonmagnetic elemental metals by 0.005 eV (5%) on average, and at most by 0.02. Larger cells weren't tried in compounds. A search with three times the starts and no symmetry changed one of 13 cases drawn at random, none of them an interstitial, by over 0.01 eV. That was Ni in TiN, by 0.06, which can leave its site in several directions. A metal's expansion is an estimate, corrected by the finer mesh's stress and a guessed stiffness, and can differ by 0.05 Å from its relaxed structure's.", "doubts": ["Some of these results are doubtful; see the notes after them."], "segregation_energy_on_the_site_nearest_the_fault's_middle_eV": {"r2SCAN": -0.838, "PBEsol": -0.821, "RPBE": -0.796}, "agreement": "The methods agree on the sign. They span 0.042, or 5% of their mean size.", "sites": [{"height_ang": -1.21, "segregation_energy_eV": {"r2SCAN": -0.838, "PBEsol": -0.821, "RPBE": -0.796}, "r2SCAN": {"without_the_guest": {"neighbours_ang": "2 Mo at 2.723, 4 Mo at 2.729, 2 Mo at 2.787, 2 Mo at 3.145, 2 Mo at 3.151", "bader_charge_e": -0.01}, "neighbours_ang": "3 Mo at 2.779, 3 Mo at 2.786, 2 Mo at 2.850, 2 Mo at 3.153, 1 Mo at 3.171, 1 Mo at 3.176", "move_off_the_site_ang": 0.02, "bader_charge_e": -0.5, "segregation_on_the_coarser_mesh_eV": -0.884}}, {"height_ang": -3.44, "segregation_energy_eV": {"r2SCAN": 0.058, "PBEsol": 0.063, "RPBE": 0.062}, "r2SCAN": {"without_the_guest": {"neighbours_ang": "4 Mo at 2.723, 4 Mo at 2.729, 4 Mo at 3.146, 2 Mo at 3.151", "bader_charge_e": 0.0}, "neighbours_ang": "2 Mo at 2.789, 4 Mo at 2.798, 2 Mo at 2.809, 2 Mo at 3.125, 2 Mo at 3.155, 2 Mo at 3.160", "move_off_the_site_ang": 0.02, "bader_charge_e": -0.51, "segregation_on_the_coarser_mesh_eV": 0.009}}, {"height_ang": -5.66, "segregation_energy_eV": {"r2SCAN": 0.01}, "r2SCAN": {"without_the_guest": {"neighbours_ang": "2 Mo at 2.723, 6 Mo at 2.729, 2 Mo at 3.146, 4 Mo at 3.152", "bader_charge_e": 0.0}, "neighbours_ang": "2 Mo at 2.790, 5 Mo at 2.796, 1 Mo at 2.801, 2 Mo at 3.141, 2 Mo at 3.151, 2 Mo at 3.155", "move_off_the_site_ang": 0.0, "bader_charge_e": -0.5, "segregation_on_the_coarser_mesh_eV": -0.013}}, {"height_ang": -7.89, "segregation_energy_eV": {"r2SCAN": -0.027}, "r2SCAN": {"without_the_guest": {"neighbours_ang": "8 Mo at 2.729, 6 Mo at 3.151", "bader_charge_e": 0.0}, "neighbours_ang": "5 Mo at 2.793, 2 Mo at 2.797, 1 Mo at 2.801, 4 Mo at 3.149, 2 Mo at 3.156", "move_off_the_site_ang": 0.0, "bader_charge_e": -0.5, "segregation_on_the_coarser_mesh_eV": -0.038}}, {"height_ang": -10.11, "role": "the reference", "stands_at_eV": 0.0, "r2SCAN": {"without_the_guest": {"neighbours_ang": "8 Mo at 2.729, 6 Mo at 3.151", "bader_charge_e": 0.0}, "neighbours_ang": "5 Mo at 2.793, 3 Mo at 2.799, 4 Mo at 3.149, 2 Mo at 3.156", "move_off_the_site_ang": 0.0, "bader_charge_e": -0.51}}], "change_in_the_fault's_energy_for_each_percent_of_those_sites_mJ_per_m2": {"about": "It's an estimate for dilute guests spread at random, with no segregation. One part sums the energies on the 6 atomic planes of Mo nearest the fault, and is uncertain by about 3.7, from the reference alone. The other is from the fault's own stress, as each per cent changes the lattice by +0.08%, taken as alike along all axes.", "r2SCAN": -33.4, "its_parts": {"from_the_sites": -35.2, "from_the_lattice": 1.7}}, "relaxation_volume_at_the_reference_from_the_cell's_pressure_r2SCAN_ang3": 3.8, "clean_fault_r2SCAN": {"energy_mJ_per_m2": 1555, "expansion_along_the_normal_ang": 0.18, "volume_for_each_site_ang3": 15.77}, "perfect_crystal_r2SCAN": {"space_group": "Im-3m (229)", "unstrained_cell_to_which_the_indices_refer": {"a_ang": 3.151, "b_ang": 3.151, "c_ang": 3.151, "alpha": 90.0, "beta": 90.0, "gamma": 90.0}, "bulk_modulus_at_fixed_shape_and_sites_GPa": 272}, "structures_r2SCAN": {"about": "The atoms are those nearest the guest, in Å from it, with z along the fault's normal.", "cell_ang": [[7.277, -5.145, 0.0], [1.819, 10.291, 0.0], [0.455, -1.286, 22.457]], "at_a_height_of_-1.21_ang": ["Sb 0.000 0.000 0.000", "Mo 2.778 0.001 0.004", "Mo -2.779 -0.007 0.010", "Mo 1.361 -0.045 2.424", "Mo -1.370 0.050 2.424", "Mo 0.912 1.317 -2.278", "Mo -0.917 -1.320 -2.278", "Mo -0.942 2.689 -0.028", "Mo 0.940 -2.690 -0.029", "Mo -1.821 1.282 -2.231", "Mo 1.819 -1.282 -2.233", "Mo 1.811 2.603 -0.022", "Mo -1.818 -2.605 -0.022", "Mo 0.476 2.610 2.442", "Mo -0.481 -2.610 2.439", "Mo 2.272 -2.571 2.414", "Mo -2.278 2.576 2.413", "Mo 3.636 -2.574 -0.028", "Mo 3.640 1.290 -2.248", "Mo -3.645 -1.289 -2.249", "Mo -0.002 0.000 -4.475", "Mo -0.015 3.872 -2.254", "Mo 0.011 -3.872 -2.253", "Mo 3.185 2.565 2.412", "Mo 4.090 0.012 2.420", "Mo -3.185 -2.572 2.414", "Mo -0.460 1.287 4.638", "Mo 0.455 -1.286 4.640"], "at_the_reference": ["Sb 0.000 0.000 0.000", "Mo 2.792 -0.002 0.002", "Mo -0.934 2.632 0.005", "Mo 0.931 -2.633 0.003", "Mo -2.793 -0.001 0.003", "Mo 0.930 1.316 -2.284", "Mo 0.932 1.315 2.287", "Mo -0.933 -1.320 -2.284", "Mo -0.934 -1.317 2.288", "Mo -1.815 1.283 -2.228", "Mo -1.815 1.284 2.232", "Mo 1.813 -1.285 2.232", "Mo 1.816 -1.286 -2.230", "Mo 1.822 2.575 0.004", "Mo -1.821 -2.580 0.004", "Mo 3.638 -2.574 0.003", "Mo -0.005 3.871 -2.233", "Mo 3.650 1.286 -2.234", "Mo -3.651 -1.288 -2.234", "Mo -0.006 3.871 2.238", "Mo 0.005 -3.873 -2.234", "Mo 3.651 1.284 2.239", "Mo 0.000 -0.002 -4.473", "Mo 0.005 -3.874 2.237", "Mo -3.652 -1.288 2.239", "Mo -0.001 -0.001 4.480"]}, "notes_on_the_results": {"doubts": ["The two farthest sites differ by 0.027 eV, or 3% of the largest energy near the fault, so the reference is that uncertain."]}, "run_times": ["r²SCAN relaxation of the perfect crystal, in the DFT code (1 atoms): 13 s on 8 vCPUs (AMD EPYC).", "r²SCAN single points of the perfect crystal, in the DFT code (10 atoms): 82 s on 8 vCPUs (AMD EPYC).", "r²SCAN relaxations and single points along a slip, in the DFT code (10 atoms): 1,217 s on 16 vCPUs (AMD EPYC).", "a search of a guest's sites and forms on the learned potential PET-MAD (120 atoms): 77 s on 16 vCPUs (AMD EPYC).", "r²SCAN runs of the wide cell without a guest, in the DFT code, 2 runs (120 atoms): 338 to 1,211 s each on 16 vCPUs (AMD EPYC).", "r²SCAN relaxation and single point of a guest at one site, in the DFT code, 5 runs (120 atoms): 2,030 to 3,689 s each on 16 vCPUs (AMD EPYC, Intel Xeon).", "PBEsol search for the perfect crystal's volume, in the DFT code (1 atoms): 5 s on 8 vCPUs (AMD EPYC).", "PBEsol single points on r²SCAN's structures, in the DFT code, 3 runs (120 atoms): 616 to 719 s each on 16 vCPUs (AMD EPYC).", "RPBE search for the perfect crystal's volume, in the DFT code (1 atoms): 6 s on 8 vCPUs (AMD EPYC).", "RPBE single points on r²SCAN's structures, in the DFT code, 3 runs (120 atoms): 632 to 905 s each on 16 vCPUs (AMD EPYC, Intel Xeon)."]}